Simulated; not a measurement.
{"subject": "Segregation of Zn to the Σ11 (113)[1-10] symmetric tilt boundary of Cu (fcc)", "series": ["Guests at the Σ11 (113)[1-10] symmetric tilt boundary of Cu (fcc), in which the guest changes", "Zn at the grain boundaries of Cu (fcc), in which the boundary changes", "Zn at the Σ11 (113)[1-10] symmetric tilt boundary of fcc metals, in which the host changes"], "method": "Plane-wave PAW r²SCAN, at a cutoff of 450 eV, with no spin–orbit coupling, zero-point energy or entropy. The periodic cell has 176 sites and one guest for every 0.85 nm² of the boundary, 9.8 Å from its images. Its size is fixed, and its second boundary, whose atoms are held, is 12.0 Å away. The learned potential PET-MAD proposed forms at the boundary from 19 starts. r²SCAN relaxed 4 of those forms, mostly the likeliest to be lowest. The perfect crystal, in a cell of 108 sites, was searched likewise. The starts had the guest both on sites and in holes, and an atom that it replaces goes to the perfect crystal. A guest beside a vacancy wasn't tried, and a large one may lie lower there. Relaxations ran to 0.015 eV/Å, looser than the program's default, on 4 k-points with a Gaussian smearing of 0.25 eV. Each energy is a single point on 30 k-points, at a smearing of 0.15 eV, with a search for lower electronic states, extrapolated to no smearing. In those the program solves a few k-points and interpolates to the rest, which isn't its default, and the search's trials take a coarser mesh. The other cells' meshes are about as dense. The other methods are such single points on r²SCAN's lowest structures, scaled to their own volume of Cu: PBEsol (360 eV, lengths × 0.9964) and RPBE (360 eV, lengths × 1.0269). Neighbours are an element's atoms up to 1.25 times as far as its nearest. A segregation energy is a form's energy less that of the guest's lowest form in the perfect crystal, so a negative one means that the boundary binds it. Whether the guest would dissolve or precipitate isn't tested.", "known_errors": "In our tests on 14 cases in metals, twice the area moved the lowest segregation energy by 0.04 eV on average (6% of the mean size, and at most 0.20 eV), and the change in the work of separation by 0.05 eV on average (5% of the mean size, and at most 0.39 eV). Harder searches on other potentials found a form over 0.05 eV lower, in the bulk or at the boundary, in none of 40 random cases, and on the faces in 1 of 40.", "lab_check": "This sort missed its lab check, of segregation energies in metals. Differences between guests' enthalpies in one metal were off by 0.43 eV, or 139% of their measured size. The median of three of our higher-energy boundaries stood for a polycrystal. Ours is the lowest site's energy at 0 K, while a measurement is made hot, and averages over many sites.", "clean_boundary": {"method": "r²SCAN", "crystal": "fcc", "sigma": 11, "disorientation_deg": 50.48, "energy_J_m2": 0.348, "excess_volume_A": 0.14, "work_of_separation_J_m2": 3.36, "roomiest_hole_radius_A": 1.92, "roomiest_hole_radius_in_the_bulk_A": 1.79, "repeat_in_coincidence_cells": 1, "found_by": "A search of 2,376 trials on interatomic potentials, ranked by the learned PET-MAD, varied the grains' slide, the boundary's number of atoms and its repeat, at the crystal's composition. r²SCAN relaxed the lowest candidates, and this is the lowest of those that ended soundly, or the simplest that ties with it."}, "in_the_perfect_crystal": [{"form": "in place of Cu", "r²SCAN": {"site_without_the_guest": {"neighbours": "12 Cu at a mean 2.53 Å", "Voronoi_volume_A3": 11.4}, "guest_to_neighbours_A": {"Cu": [2.54, 2.54, 2.54, 2.54, 2.54, 2.54, 2.54, 2.54, 2.54, 2.54, 2.54, 2.54]}, "guest_Voronoi_volume_A3": 11.6, "largest_move_of_the_host_A": 0.02, "guest_Bader_charge_e": 0.24}}], "at_the_boundary": [{"form": "in place of Cu, on the plane (the roomiest site)", "such_places_per_nm2": 9.43, "r²SCAN": {"site_without_the_guest": {"neighbours": "12 Cu at a mean 2.57 Å", "Voronoi_volume_A3": 12.1}, "guest_to_neighbours_A": {"Cu": [2.54, 2.54, 2.58, 2.58, 2.58, 2.58, 2.58, 2.58, 2.61, 2.61, 2.61, 2.61]}, "guest_Voronoi_volume_A3": 12.4, "largest_move_of_the_host_A": 0.05, "guest_Bader_charge_e": 0.25, "segregation_energy_eV": -0.08}}, {"form": "in place of Cu, 1.2 Å from the plane", "such_places_per_nm2": 18.87, "r²SCAN": {"site_without_the_guest": {"neighbours": "11 Cu at a mean 2.52 Å", "Voronoi_volume_A3": 11.8}, "guest_to_neighbours_A": {"Cu": [2.4, 2.51, 2.53, 2.53, 2.53, 2.53, 2.55, 2.55, 2.58, 2.6, 2.61]}, "guest_Voronoi_volume_A3": 12.1, "largest_move_of_the_host_A": 0.04, "guest_Bader_charge_e": 0.24, "segregation_energy_eV": -0.05}}, {"form": "in place of Cu, 2.2 Å from the plane", "such_places_per_nm2": 18.87, "r²SCAN": {"site_without_the_guest": {"neighbours": "12 Cu at a mean 2.53 Å", "Voronoi_volume_A3": 11.5}, "guest_to_neighbours_A": {"Cu": [2.5, 2.53, 2.53, 2.54, 2.54, 2.56, 2.56, 2.56, 2.57, 2.57, 2.57, 2.58]}, "guest_Voronoi_volume_A3": 11.7, "largest_move_of_the_host_A": 0.04, "guest_Bader_charge_e": 0.24, "segregation_energy_eV": -0.02}}, {"form": "in place of Cu, 3.3 Å from the plane (the tightest site)", "such_places_per_nm2": 18.87, "r²SCAN": {"site_without_the_guest": {"neighbours": "12 Cu at a mean 2.52 Å", "Voronoi_volume_A3": 11.4}, "guest_to_neighbours_A": {"Cu": [2.52, 2.52, 2.53, 2.53, 2.54, 2.54, 2.54, 2.54, 2.54, 2.56, 2.56, 2.56]}, "guest_Voronoi_volume_A3": 11.6, "largest_move_of_the_host_A": 0.04, "guest_Bader_charge_e": 0.24, "segregation_energy_eV": 0.0}}], "lowest_form": {"segregation_energy_eV": {"r²SCAN": -0.08, "PBEsol": -0.09, "RPBE": -0.07}, "agreement": "The methods agree on the sign. In r²SCAN, PBEsol and RPBE the boundary binds the guest. They span 0.02 eV, or 22% of the largest."}, "cohesion": {"method": "The cell is parted at the weakest cut that was found for the clean boundary (others may be as weak) by 13 Å of vacuum, with a dipole correction, and relaxed. The change in the work of separation is the guest's energy on the faces less that in its lowest form at the boundary (Rice and Wang's measure), so a positive one strengthens it and a negative one embrittles it. This is ideal brittle parting, with no plasticity, and it matters only as far as the guest gathers there. r²SCAN relaxed 3 of the potential's forms on the faces.", "lab_check": "This sort passed its lab check, of the sign of a guest's effect on cohesion in metals. Most of those measurements are loose, and the size of the change is unchecked.", "with_the_guest_in_its_lowest_form_on_or_just_under_either_face": {"form": "in place of Cu, in the outermost plane of a face", "r²SCAN": {"site_without_the_guest": {"neighbours": "7 Cu at a mean 2.48 Å"}, "guest_to_neighbours_A": {"Cu": [2.5, 2.5, 2.52, 2.52, 2.53, 2.54, 2.54]}, "largest_move_of_the_host_A": 0.04, "guest_Bader_charge_e": 0.18, "change_in_work_function_eV": -0.02, "segregation_energy_eV": -0.32}, "change_in_work_of_separation_eV_per_guest": {"r²SCAN": -0.24, "PBEsol": -0.25, "RPBE": -0.2}, "at_this_coverage": {"r²SCAN": {"J_m2": -0.05, "percent_of_the_clean_work": -1.3}}, "agreement": "The methods agree on the sign. In r²SCAN, PBEsol and RPBE it lowers the work of separation of the boundary. They span 0.05 eV, or 20% of the largest."}, "with_the_guest_left_where_that_cut_finds_it": "the same form"}, "structure": {"about": "The lowest form at the boundary, relaxed in r²SCAN, in Å, from the guest outwards. The boundary is normal to z.", "cell": [[5.057, -8.386, 0.0], [5.057, 8.386, 0.0], [0.0, 0.0, 24.006]], "atoms": "Zn 0.00 0.00 0.00; Cu -2.54 0.01 0.00; Cu 2.54 0.01 0.00; Cu 1.26 -0.35 -2.22; Cu 1.27 -0.35 2.22; Cu -1.27 -0.35 2.22; Cu 0.00 -2.28 1.20; Cu -0.01 -2.28 -1.20; Cu -1.28 -0.35 -2.22; Cu 1.27 1.93 -1.20; Cu 1.27 1.93 1.20; Cu -1.27 1.94 1.20; Cu -1.28 1.94 -1.20; Cu 2.52 -2.27 -1.20; Cu -2.53 -2.27 1.20; Cu 2.53 -2.27 1.20; Cu -2.54 -2.27 -1.20; Cu -0.01 1.56 3.33; Cu -0.01 1.56 -3.33; Cu -1.27 -4.19 0.00; Cu 1.27 -4.19 0.00; Cu 1.26 4.20 0.00; Cu -1.26 4.20 0.00; Cu 3.79 -0.35 -2.21; Cu 3.79 -0.35 2.21; Cu -3.80 -0.35 2.21; Cu -3.80 -0.35 -2.21; Cu 3.79 1.92 -1.20; Cu 3.79 1.92 1.20; Cu -3.80 1.92 1.20; Cu -3.80 1.92 -1.20; Cu 0.00 3.85 2.20; Cu -0.01 3.85 -2.21; Cu 1.26 -2.64 3.33; Cu 1.26 -2.64 -3.33; Cu -1.27 -2.64 3.33; Cu -1.27 -2.64 -3.33; Cu -0.01 -0.73 4.38; Cu -0.01 -0.73 -4.38; Cu 2.52 1.55 -3.33; Cu 2.52 1.56 3.33; Cu -2.54 1.55 3.33; Cu -2.54 1.55 -3.33; Cu 0.00 -4.55 2.21; Cu -0.01 -4.55 -2.21; Cu 2.53 3.85 -2.21; Cu 2.53 3.85 2.21; Cu 2.52 -0.73 4.38; Cu 2.52 -0.73 -4.38; Cu -2.53 3.85 2.21; Cu -2.54 3.85 -2.21; Cu -2.54 -0.73 4.38; Cu -2.54 -0.73 -4.38; Cu 1.26 3.47 4.37; Cu 1.25 3.47 -4.38; Cu -1.27 3.47 4.37; Cu -1.28 3.47 -4.38; Cu 1.25 1.17 5.48; Cu 1.25 1.17 -5.48; Cu -1.28 1.17 5.48; Cu -1.28 1.17 -5.48; Cu 0.00 6.12 1.19; Cu -0.01 6.12 -1.20; Cu -0.01 -3.02 5.48; Cu -0.01 -3.02 -5.48; Cu 1.25 -4.92 4.38; Cu 1.25 -4.92 -4.38; Cu -1.27 -4.92 4.38; Cu -1.28 -4.92 -4.38; Cu 2.51 -3.02 -5.48; Cu 2.52 -3.02 5.48; Cu 1.25 -1.11 6.53; Cu 1.25 -1.11 -6.53; Cu -1.28 -1.11 6.53; Cu -2.54 -3.02 5.48; Cu -2.54 -3.02 -5.48; Cu -1.28 -1.11 -6.53; Cu 3.78 1.17 -5.48; Cu 3.78 1.17 5.48; Cu 1.26 5.75 -3.33; Cu 1.26 5.75 3.33; Cu -1.27 5.75 3.33; Cu -1.27 5.75 -3.33; Cu -3.81 1.17 5.48; Cu -3.81 1.17 -5.48; Cu -0.02 3.08 6.53; Cu -0.02 3.08 -6.53; Cu -0.01 -6.83 3.33; Cu -0.01 -6.83 -3.33; Cu 3.78 -1.11 6.53; Cu 3.78 -1.11 -6.54; Cu -3.81 -1.11 6.53; Cu 2.51 3.08 6.53; Cu -3.81 -1.11 -6.54; Cu 2.51 3.08 -6.53; Cu -2.54 3.08 6.53; Cu -2.55 3.08 -6.53; Cu -0.01 5.37 5.48; Cu -0.01 5.37 -5.48; Cu -0.02 0.79 7.63; Cu -0.02 0.79 -7.63; Cu 2.51 0.79 7.63; Cu 2.51 0.79 -7.63; Cu -2.55 0.79 7.63; Cu -2.55 0.79 -7.63; Cu 0.00 -8.38 0.00; Cu -0.02 -5.30 6.53; Cu -0.02 -5.30 -6.53; Cu 1.24 -3.40 7.63; Cu 1.24 -3.40 -7.63; Cu -1.29 -3.40 7.63; Cu -1.29 -3.40 -7.63; Cu -0.02 -1.49 8.68; Cu -0.02 -1.49 -8.68; Cu -0.01 7.66 4.38; Cu -0.01 7.66 -4.38; Cu 2.50 -1.49 8.68; Cu 2.50 -1.49 -8.68; Cu -2.55 -1.49 8.68; Cu -2.55 -1.49 -8.68; Cu 1.24 2.70 8.68; Cu 1.24 2.70 -8.68; Cu -1.29 2.70 8.68; Cu -1.29 2.70 -8.68; Cu 1.24 4.98 7.63; Cu 1.24 4.98 -7.63; Cu -1.28 4.98 7.63; Cu -1.28 4.98 -7.63; Cu 1.24 0.41 9.80; Cu 1.24 0.41 -9.80; Cu -1.29 0.41 9.80; Cu -1.29 0.41 -9.80; Cu 1.24 -5.69 8.68; Cu 1.24 -5.69 -8.68; Cu -1.29 -5.69 8.68; Cu -1.29 -5.69 -8.68; Cu -0.03 -3.78 9.80; Cu -0.03 -3.78 -9.80; Cu 3.76 0.41 9.80; Cu 3.76 0.41 -9.80; Cu -3.82 0.41 9.80; Cu -3.82 0.41 -9.80; Cu -0.02 -7.60 7.63; Cu -0.02 -7.60 -7.63; Cu 2.50 -3.78 9.80; Cu 2.50 -3.78 -9.80; Cu -2.56 -3.78 9.80; Cu -2.56 -3.78 -9.80; Cu -0.03 4.60 9.80; Cu -0.03 4.60 -9.80; Cu 1.23 -1.87 10.81; Cu 1.23 -1.87 -10.81; Cu -1.29 -1.87 10.81; Cu -1.29 -1.87 -10.81; Cu -0.03 2.33 10.81; Cu -0.03 2.33 -10.81; Cu -0.02 6.89 8.68; Cu -0.02 6.89 -8.68; Cu 2.50 2.33 10.81; Cu 2.50 2.33 -10.81; Cu -2.56 2.33 10.81; Cu -2.56 2.33 -10.81; Cu 3.76 -1.87 10.81; Cu 3.76 -1.87 -10.81; Cu -3.82 -1.87 10.81; Cu -3.82 -1.87 -10.81; Cu -0.03 0.05 12.00; Cu 2.50 0.05 12.00; Cu -2.56 0.05 12.00; Cu -0.03 -6.06 10.81; Cu -0.03 -6.06 -10.81; Cu 1.23 -4.14 12.00; Cu -1.29 -4.14 12.00; Cu 1.23 4.25 12.00; Cu -1.29 4.25 12.00; Cu -0.03 -8.33 12.00"}, "run_times": ["relaxations with the learned potential PET-MAD, which propose the guest's sites, 3 runs (108 to 176 atoms): 147 to 233 s each on 16 vCPUs (AMD EPYC, Intel Xeon).", "r²SCAN relaxation, 5 runs (108 to 176 atoms): 78 to 194 s each on 8 vCPUs (AMD EPYC).", "r²SCAN single point, with a search for lower electronic states, in the DFT code, 2 runs (108 to 176 atoms): 354 to 761 s each on 16 vCPUs (AMD EPYC).", "r²SCAN single point, with a search for lower electronic states, in the DFT code, 4 runs (108 to 176 atoms): 32 to 67 s each on one H200.", "PBEsol stresses of the perfect crystal, for its lattice, in the DFT code (1 atoms): 4 s on 16 vCPUs (AMD EPYC).", "PBEsol single point, with a search for lower electronic states, in the DFT code, 2 runs (108 atoms): 319 to 584 s each on 8 vCPUs (AMD EPYC).", "RPBE stresses of the perfect crystal, for its lattice, in the DFT code (1 atoms): 5 s on 16 vCPUs (AMD EPYC).", "RPBE single point, with a search for lower electronic states, in the DFT code, 2 runs (108 atoms): 466 to 612 s each on 8 vCPUs (AMD EPYC).", "r²SCAN relaxation, 7 runs (176 atoms): 10 to 17 s each on one H200.", "r²SCAN relaxation, 2 runs (176 to 177 atoms): 12 to 13 s each on one H100.", "r²SCAN single point, with a search for lower electronic states, in the DFT code, 3 runs (176 atoms): 64 to 85 s each on one H100.", "PBEsol single point, with a search for lower electronic states, in the DFT code, 2 runs (176 atoms): 26 to 33 s each on one H200.", "PBEsol single point, with a search for lower electronic states, in the DFT code (176 atoms): 531 s on 16 vCPUs (AMD EPYC).", "RPBE single point, with a search for lower electronic states, in the DFT code, 2 runs (176 atoms): 25 to 33 s each on one H200.", "RPBE single point, with a search for lower electronic states, in the DFT code (176 atoms): 399 s on 16 vCPUs (AMD EPYC).", "r²SCAN relaxation (176 atoms): 170 s on 16 vCPUs (AMD EPYC).", "PBEsol single point, with a search for lower electronic states, in the DFT code (176 atoms): 30 s on one H100.", "RPBE single point, with a search for lower electronic states, in the DFT code (176 atoms): 39 s on one H100."]}